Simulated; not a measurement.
{"formula": "Cs2CoAt4", "space_group": "P2_1/m", "property": "Bader charges", "method": {"name": "r²SCAN+rVV10, with Bader's analysis of the density", "program": "our DFT code", "known_error": "In our tests on over 100 crystals, our DFT code's and VASP's mean charges of an element differed by 0.01 e in the median, and by about 0.3 e at most, in perchlorates, where our DFT code's match a calculation with all the electrons."}, "notes": ["Sites are numbered by element in the order of the structure's list, and are given only where an element's atoms differ by 0.05 e or more.", "A Bader charge is not an oxidation state: in a salt it's usually smaller, and in an alloy it also counts how the atoms share the space.", "Our own script averages the atoms' charges, and gives any maximum of the density on a bond between two like atoms of a non-metal or metalloid to those atoms.", "The values leave out spin–orbit coupling.", "The remaining notes are on the crystal's structure and ground state.", "Nearly all the compounds of At from which the hull is built are copies of like elements' compounds, so a missing competing phase is likelier than usual.", "Spin–orbit coupling, left out unless a result names it, is strong in At. In our r²SCAN tests it raised four astatides' formation energies by 0.2 eV per At atom, lowered KAtF₄'s by as much, and narrowed the astatides' gaps by up to 0.9 eV.", "Without a U, the gap in r²SCAN+rVV10 of a compound with moments on an open d shell can be several times too narrow.", "With spin–orbit coupling a gap in r²SCAN+rVV10 is usually too narrow, so it needn't be nearer the real one than the gap without.", "r²SCAN+rVV10 can choose the wrong magnetic order, or give one to a crystal that really has none."], "caution": "The crystal's structure or ground state is in some doubt; see the notes after the results.", "values": {"mean_charges_e": {"Cs": 0.81, "Co": 0.67, "At": -0.57}, "charges_of_unlike_sites_e": {"At1": -0.58, "At2": -0.6, "At3": -0.55}, "mean_basin_volumes_Å3": {"Cs": 41.4, "Co": 16.5, "At": 58.4}}, "structure": {"cell": {"a": 7.774, "b": 8.235, "c": 11.133, "beta": 110.9}, "sites": [["Cs", "2e", 0.167, 0.25, 0.4675], ["Cs", "2e", 0.7256, 0.25, 0.899], ["Co", "2e", 0.6036, 0.25, 0.2759], ["At", "2e", 0.2408, 0.25, 0.145], ["At", "2e", 0.6949, 0.25, 0.5346], ["At", "4f", 0.2443, 0.0081, 0.7904]], "relaxed_in": "r²SCAN+rVV10", "starting_structure": "a guess, made by putting other elements into another crystal's structure, with its cell estimated from like compounds, by learned potentials and a fit to DFT's volumes"}, "ground_state": {"method": "r²SCAN+rVV10", "program": "our DFT code", "energy_above_hull_meV_per_atom": 0, "magnetic_order": "antiferromagnetic"}, "notes_on_the_results": {"notes": ["The remaining notes are on the crystal's structure and ground state.", "The ground state's band edges weren't searched for again with spin–orbit coupling, so its gap with that may be too wide."]}, "run_times": {"this_property": ["Our DFT code, r²SCAN+rVV10 single point with Bader charges (28 atoms, 36 k-points, spin-polarised): 8.3 min on 16 vCPUs (Intel Xeon)."]}}